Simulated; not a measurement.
{"formula": "CaPt8P2", "space_group": "C2/m", "property": "plasma frequency and Fermi velocity", "method": {"name": "r²SCAN", "program": "The DFT code and BoltzTraP2 26.3.1", "known_error": "In our tests on 28 metals, its plasma frequencies missed the measured ones by 13% in the median and were mostly too high, most of all in the magnets Fe and FeSn, at 1.7 and 2.6 times the measured."}, "notes": ["BoltzTraP2 interpolated the bands from 2461 irreducible k-points. The sums over the Fermi surface are at 300 K, without spin–orbit coupling. The plasma frequency is Drude's, unscreened. All electrons are taken to have one mean free path λ, which isn't calculated. Correlations that make electrons heavier are left out."], "structure": {"cell": {"a": 11.876, "b": 4.03, "c": 9.276, "beta": 126.85}, "sites": [["Ca", "2a", 0, 0, 0], ["Pt", "4i", 0.0255, 0, 0.3702], ["Pt", "4i", 0.2693, 0, 0.9116], ["Pt", "4i", 0.3226, 0, 0.6549], ["Pt", "4i", 0.3339, 0, 0.3472], ["P", "4i", 0.4418, 0, 0.2064]], "relaxed_in": "r²SCAN", "starting_structure": "a guess, made by putting other elements into another crystal's structure, and relaxing or resizing it with learned potentials"}, "values": {"plasma_frequency_eV": 3.92, "rms_fermi_velocity_1e5_m_per_s": 4.69, "resistivity_times_mean_free_path_1e-16_ohm_m2": 16.3, "lowest_plasma_frequency_eV": 3.12, "highest_plasma_frequency_eV": 4.34, "resistivity_times_mean_free_path_along_best_axis_1e-16_ohm_m2": 13.6, "resistivity_times_mean_free_path_along_worst_axis_1e-16_ohm_m2": 24.5}, "ground_state": {"method": "r²SCAN", "program": "dft", "energy_above_hull_meV_per_atom": 0, "magnetic_order": "none"}, "notes_on_the_results": {"notes": ["The plasma frequency is 4.34 eV along b, 4.20 along a and 3.12 normal to the ab plane, with a root mean square of 3.92. On their own k-mesh, these sums have 0.43 states per eV and atom at the Fermi level.", "The resistivity times λ is 13.6 × 10⁻¹⁶ Ω m² along b, 14.3 along a and 24.5 normal to the ab plane, with a harmonic mean of 16.3."]}, "run_times": {"this_property": ["r²SCAN single point with band energies, 9 runs (11 atoms, 240 k-points): from 11 s (bands at 128 k-points) to 30 s (bands at 821 k-points) on 16 vCPUs (AMD EPYC), summing to 3.5 min.", "BoltzTraP2, band interpolation and Boltzmann transport, 4 runs (11 atoms, 7 bands): from 5 s (352 irreducible k-points) to 27 s (2,461 irreducible k-points) on 4 vCPUs (Intel Xeon), summing to 44 s.", "Together these used 58 vCPU-minutes."]}}